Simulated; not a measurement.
{"series": "Thermal ALD on RuAl(110) from Ru(Me-amd)2(CO)2", "what_changes": "the co-reactant", "about": "These values are gathered from the members' own records, and the series may have further members that aren't given here. A pair of members is compared in the methods that have both. The methods disagree on it if two put it in opposite orders, each by more than any stated margin, and it's otherwise too close to tell if one is within that margin. Signs are counted likewise. A percentage is null where the mean size is within the margin. Agreement between methods doesn't show that they're right.", "quantities": [{"quantity": "the width of the film's window of self-limited growth up to 400 °C, in K (25 for each temperature in it)", "methods_and_checks": ["Our own mean-field simulations of thermal ALD on one face of the film, every 25 °C from 50 to 650 °C, with rate constants from plane-wave DFT: rev-vdW-DF2's structures and vibrations, and each functional's single points. Doses are 10 Pa of the precursor for 2 s and 100 Pa of each co-reactant for 10 s. optB88-vdW is close kin to rev-vdW-DF2, and RPBE has no dispersion, which can give a molecule a false barrier to landing. The model has only the film's own surface and buries free carbon only where a quantity says so, so it can miss the decomposition that ends a real window. It assumes that by-products never return, so that an uphill cycle can run, that a dose of Si or B limits itself, and that just one layer of a compound film can react in a cycle, and mixes freely. It also assumes that H and a co-reactant's own species don't crowd the precursor's, though in DFT's layers they do. Many windows rest on that, so a note gives rev-vdW-DF2's value with shared crowding where it differs. Each cycle has its own list of steps, whose choice can change a carbon-bearing precursor's growth hundreds of times, and decide whether there is any. A full layer can jam, since a step's products need their whole size in it, which can give a false lack of growth. Growth can be very sensitive to those sizes: making one residue 7% smaller cut one cycle's a hundredfold, and giving fragments that differ only in H their own sizes, in place of one, moved some onsets by over 200 K, in several functionals alike. Growth counts as the film's where it's near its composition, the precursor doesn't go on depositing with its residues, and no one foreign solid stays favoured, with over one atom a nm² of its foreign elements on the face, through all the doses (in unlimited growth, the precursor's) of the last cycle, or of most of the last ones where they swing. One usually is after some dose, so a real film may be impure. Growth doesn't count as self-limited where a longer dose of the precursor, or of a co-reactant with Al or Zn, was found to raise the deposit steeply, to several layers. All four functionals put every checked deposition from a halide, a carbonyl or RuO4 too far uphill, by about half of its enthalpy's mean size, so a lack of growth, or etching, may be false even where they agree. This model missed our pass mark against published processes (70% of each outcome right, and temperatures within 50 K, better than guessing their median and 75% in order). So did an earlier version, whose cases guided its changes. It ran at its own doses, on flat faces, and is fitted to no case, but wasn't built blind to any. Growth counted, self-limited or not, at any temperature that the paper tried, unless one foreign solid stayed favoured. The figures are rev-vdW-DF2's. Its new cases are too few for a pass. Of 6 processes that grew the metal, it grew it in 3, but all of those are just old cases with one more dose. In 6 that grew an oxide or a nitride, it grew no metal, but nothing else either. For 7 precursors, its temperatures of decomposition were a mean 219 K from the published ones (42% of the absolute temperature; +162 K with its sign), or 120 K (23%; +40 K) if their carbon can become graphite, against 85 K for guessing their median. Many of the published ones are only upper bounds, and one is disputed. On the old cases, which are no test of the changes, it grew the metal in 19 of the 24 that did (RPBE in 4, and rev-vdW-DF2 in 2 if every adsorbate crowds every other), and wrongly in 3 of the 11 that didn't. It was off by 78 K (16%; +58 K) in 18 lowest reported temperatures of growth, against 47 K for guessing, and by 267 K (50%; +255 K) in 8 of decomposition, or 126 K (24%; +37 K) with graphite, against 86 K. Temperatures outside 50 to 650 °C count as those ends, and without graphite 9 of the 15 precursors didn't decompose below 650 °C. Most of the processes that grew the metal burn the ligands of Ru, Rh or Ir, and none confirms the model's growth from a chloride, or of a silicide or an aluminide. The model also missed our pass mark on published processes for Co, Cu, Ni, Pt, W and four nitrides, with no silicide or aluminide among them. They were listed beforehand, but the model was then changed after runs on closely related cycles, and a few weren't calculated. In rev-vdW-DF2 it grew the metal in 13 of 15 that did (7 if every adsorbate crowds every other, and 4 in RPBE), though two of those were only a Cu precursor's own decomposition. The count stayed at 13 until more of nitrogen's steps were added, which made it 14, but that came after these results had been seen, so the gain is no test. It grew the metal in just 2 of 12 more that had been set aside as poorer tests. It grew a conducting nitride in 2 of 10 that did, and only from 450 °C. Of 28 that gave an oxide, another nitride or nothing, it wrongly grew the conductor in 11 (4 with that crowding), and nothing in 14. With O₂ or O₃ as the only co-reactant, all 12 processes of Co, Cu, Ni and W really gave oxides, but it gave the metal in 7. It was off by a mean 122 K (23% of the absolute temperature; +89 K with its sign) in 11 lowest reported temperatures of growth, most of all on the nitrides, against 79 K for guessing their median. In 11 temperatures of decomposition, many only bounds and none on Cu or Ni, it was off by 264 K (51%; +264 K), or 135 K (26%; +84 K) with graphite, against 66 K. Those figures count as 650 °C the 2 that didn't grow below that, and the 7 that didn't decompose (1 with graphite)."], "members": [{"member": "Al(C2H5)3", "note": "As the precursor lands, a ligand already lets go of much of its hold on the metal, so its binding includes that, and its first barriers aren't those of the whole molecule. Whether a search finds such a form is partly chance, and can make similar precursors' binding differ by over 2 eV. The precursor's carbon has no sink in the model's main runs, so any that stays shuts the face, and limits the growth by assumption. A lack of deposition by the precursor alone, or a window's upper end, is therefore no sign that it's stable. In the other limit, if its carbon can also become graphite with no barrier, which may be too easy, the precursor alone first goes on depositing at 200 °C in rev-vdW-DF2. Only bare C atoms and chains become graphite, so any other fragments can jam the face, and delay that by over 100 K.", "rev-vdW-DF2": 0.0, "r²SCAN+rVV10": 0.0, "optB88-vdW": 0.0, "RPBE": 0.0}, {"member": "Al(CH3)2Cl and then H2", "note": "With shared crowding, 125 K. As the precursor lands, a ligand already lets go of much of its hold on the metal, so its binding includes that, and its first barriers aren't those of the whole molecule. Whether a search finds such a form is partly chance, and can make similar precursors' binding differ by over 2 eV. The precursor's carbon has no sink in the model's main runs, so any that stays shuts the face, and limits the growth by assumption. A lack of deposition by the precursor alone, or a window's upper end, is therefore no sign that it's stable. In the other limit, if its carbon can also become graphite with no barrier, which may be too easy, the precursor alone first goes on depositing at 200 °C in rev-vdW-DF2. Only bare C atoms and chains become graphite, so any other fragments can jam the face, and delay that by over 100 K. In rev-vdW-DF2 at 350 to 375 °C a dose converts or removes nearly all of the main solid in the one layer within reach, so with a deeper reach it might go on.", "rev-vdW-DF2": 0.0, "r²SCAN+rVV10": 0.0, "optB88-vdW": 0.0, "RPBE": 0.0}, {"member": "Al(CH3)3", "note": "As the precursor lands, a ligand already lets go of much of its hold on the metal, so its binding includes that, and its first barriers aren't those of the whole molecule. Whether a search finds such a form is partly chance, and can make similar precursors' binding differ by over 2 eV. The precursor's carbon has no sink in the model's main runs, so any that stays shuts the face, and limits the growth by assumption. A lack of deposition by the precursor alone, or a window's upper end, is therefore no sign that it's stable. In the other limit, if its carbon can also become graphite with no barrier, which may be too easy, the precursor alone first goes on depositing at 200 °C in rev-vdW-DF2. Only bare C atoms and chains become graphite, so any other fragments can jam the face, and delay that by over 100 K.", "rev-vdW-DF2": 0.0, "r²SCAN+rVV10": 0.0, "optB88-vdW": 0.0, "RPBE": 0.0}, {"member": "Al(CH3)3 and then H2", "note": "With shared crowding, 100 K. As the precursor lands, a ligand already lets go of much of its hold on the metal, so its binding includes that, and its first barriers aren't those of the whole molecule. Whether a search finds such a form is partly chance, and can make similar precursors' binding differ by over 2 eV. The precursor's carbon has no sink in the model's main runs, so any that stays shuts the face, and limits the growth by assumption. A lack of deposition by the precursor alone, or a window's upper end, is therefore no sign that it's stable. In the other limit, if its carbon can also become graphite with no barrier, which may be too easy, the precursor alone first goes on depositing at 200 °C in rev-vdW-DF2. Only bare C atoms and chains become graphite, so any other fragments can jam the face, and delay that by over 100 K. At 200 °C in r²SCAN+rVV10 the cycles don't settle, but swing, and their mean is given. Such swings need the model's uniform layer, and may not be real.", "rev-vdW-DF2": 0.0, "r²SCAN+rVV10": 0.0, "optB88-vdW": 0.0, "RPBE": 0.0}, {"member": "Al(CH3CH(CH2)CH3)3", "note": "As the precursor lands, a ligand already lets go of much of its hold on the metal, so its binding includes that, and its first barriers aren't those of the whole molecule. Whether a search finds such a form is partly chance, and can make similar precursors' binding differ by over 2 eV. The precursor's carbon has no sink in the model's main runs, so any that stays shuts the face, and limits the growth by assumption. A lack of deposition by the precursor alone, or a window's upper end, is therefore no sign that it's stable. In the other limit, if its carbon can also become graphite with no barrier, which may be too easy, the precursor alone first goes on depositing at 200 °C in rev-vdW-DF2. Only bare C atoms and chains become graphite, so any other fragments can jam the face, and delay that by over 100 K.", "rev-vdW-DF2": 0.0, "r²SCAN+rVV10": 0.0, "optB88-vdW": 0.0, "RPBE": 0.0}, {"member": "Al(N(CH3)2)3 and then H2", "note": "As the precursor lands, a ligand already lets go of much of its hold on the metal, so its binding includes that, and its first barriers aren't those of the whole molecule. Whether a search finds such a form is partly chance, and can make similar precursors' binding differ by over 2 eV. The precursor's carbon has no sink in the model's main runs, so any that stays shuts the face, and limits the growth by assumption. A lack of deposition by the precursor alone, or a window's upper end, is therefore no sign that it's stable. In the other limit, if its carbon can also become graphite with no barrier, which may be too easy, the precursor alone first goes on depositing at 200 °C in rev-vdW-DF2. Only bare C atoms and chains become graphite, so any other fragments can jam the face, and delay that by over 100 K.", "rev-vdW-DF2": 0.0, "r²SCAN+rVV10": 0.0, "optB88-vdW": 0.0, "RPBE": 0.0}, {"member": "AlCl3 and then H2", "note": "As the precursor lands, a ligand already lets go of much of its hold on the metal, so its binding includes that, and its first barriers aren't those of the whole molecule. Whether a search finds such a form is partly chance, and can make similar precursors' binding differ by over 2 eV. The precursor's carbon has no sink in the model's main runs, so any that stays shuts the face, and limits the growth by assumption. A lack of deposition by the precursor alone, or a window's upper end, is therefore no sign that it's stable. In the other limit, if its carbon can also become graphite with no barrier, which may be too easy, the precursor alone first goes on depositing at 200 °C in rev-vdW-DF2. Only bare C atoms and chains become graphite, so any other fragments can jam the face, and delay that by over 100 K.", "rev-vdW-DF2": 0.0, "r²SCAN+rVV10": 0.0, "optB88-vdW": 0.0, "RPBE": 0.0}, {"member": "AlH(CH3)2", "note": "As the precursor lands, a ligand already lets go of much of its hold on the metal, so its binding includes that, and its first barriers aren't those of the whole molecule. Whether a search finds such a form is partly chance, and can make similar precursors' binding differ by over 2 eV. The precursor's carbon has no sink in the model's main runs, so any that stays shuts the face, and limits the growth by assumption. A lack of deposition by the precursor alone, or a window's upper end, is therefore no sign that it's stable. In the other limit, if its carbon can also become graphite with no barrier, which may be too easy, the precursor alone first goes on depositing at 200 °C in rev-vdW-DF2. Only bare C atoms and chains become graphite, so any other fragments can jam the face, and delay that by over 100 K.", "rev-vdW-DF2": 0.0, "r²SCAN+rVV10": 0.0, "optB88-vdW": 0.0, "RPBE": 0.0}, {"member": "AlH3(N(CH3)3)", "note": "As the precursor lands, a ligand already lets go of much of its hold on the metal, so its binding includes that, and its first barriers aren't those of the whole molecule. Whether a search finds such a form is partly chance, and can make similar precursors' binding differ by over 2 eV. The precursor's carbon has no sink in the model's main runs, so any that stays shuts the face, and limits the growth by assumption. A lack of deposition by the precursor alone, or a window's upper end, is therefore no sign that it's stable. In the other limit, if its carbon can also become graphite with no barrier, which may be too easy, the precursor alone first goes on depositing at 200 °C in rev-vdW-DF2. Only bare C atoms and chains become graphite, so any other fragments can jam the face, and delay that by over 100 K.", "rev-vdW-DF2": 0.0, "r²SCAN+rVV10": 0.0, "optB88-vdW": 0.0, "RPBE": 0.0}], "agreement": {"margin": 25.0, "all methods but RPBE": {"on_each_member's_sign": {"agree": 0, "disagree": 0, "too_close_to_tell": 9}, "on_each_pair's_order": {"agree": 0, "disagree": 0, "too_close_to_tell": 36}}, "all methods": {"on_each_member's_sign": {"agree": 0, "disagree": 0, "too_close_to_tell": 9}, "on_each_pair's_order": {"agree": 0, "disagree": 0, "too_close_to_tell": 36}}, "r²SCAN+rVV10 against rev-vdW-DF2": {"on_each_member's_sign": {"agree": 0, "disagree": 0, "too_close_to_tell": 9}, "on_each_pair's_order": {"agree": 0, "disagree": 0, "too_close_to_tell": 36}, "mean_difference": 0.0, "mean_absolute_difference_as_percent_of_the_mean_size": null, "mean_absolute_difference_in_changes_between_members_as_percent_of_their_mean_size": null}, "optB88-vdW against rev-vdW-DF2": {"on_each_member's_sign": {"agree": 0, "disagree": 0, "too_close_to_tell": 9}, "on_each_pair's_order": {"agree": 0, "disagree": 0, "too_close_to_tell": 36}, "mean_difference": 0.0, "mean_absolute_difference_as_percent_of_the_mean_size": null, "mean_absolute_difference_in_changes_between_members_as_percent_of_their_mean_size": null}, "RPBE against rev-vdW-DF2": {"on_each_member's_sign": {"agree": 0, "disagree": 0, "too_close_to_tell": 9}, "on_each_pair's_order": {"agree": 0, "disagree": 0, "too_close_to_tell": 36}, "mean_difference": 0.0, "mean_absolute_difference_as_percent_of_the_mean_size": null, "mean_absolute_difference_in_changes_between_members_as_percent_of_their_mean_size": null}}}]}